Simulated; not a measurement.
{"formula": "Nb7O13", "space_group": "P-1", "property": "Bader charges", "method": {"name": "r²SCAN, with Bader's analysis of the density", "program": "our DFT code", "known_error": "In our tests on over 100 crystals, our DFT code's and VASP's mean charges of an element differed by 0.01 e in the median, and by about 0.3 e at most, in perchlorates, where our DFT code's match a calculation with all the electrons."}, "notes": ["Sites are numbered by element in the order of the structure's list, and are given only where an element's atoms differ by 0.05 e or more.", "A Bader charge is not an oxidation state: in a salt it's usually smaller, and in an alloy it also counts how the atoms share the space.", "Our own script averages the atoms' charges, and gives any maximum of the density on a bond between two like atoms of a non-metal or metalloid to those atoms.", "Electrons between the atoms, as in an electride, count as an atom's unless the density has a maximum there.", "The remaining notes are on the crystal's structure and ground state.", "Without a U, r²SCAN can turn an insulating oxide or halide with moments into a metal.", "r²SCAN can give a metal moments that are too large, or that the real one lacks, and can choose the wrong order."], "structure": {"cell": {"a": 5.824, "b": 7.492, "c": 11.685, "alpha": 84.75, "beta": 87.16, "gamma": 68.92}, "sites": [["Nb", "1a", 0, 0, 0], ["Nb", "1c", 0, 0.5, 0], ["Nb", "2i", 0.1385, 0.3239, 0.5429], ["Nb", "2i", 0.1919, 0.4864, 0.3053], ["Nb", "2i", 0.2164, 0.8001, 0.5625], ["Nb", "2i", 0.2607, 0.9641, 0.2911], ["Nb", "2i", 0.3875, 0.7747, 0.8635], ["Nb", "2i", 0.4109, 0.2645, 0.8357], ["O", "2i", 0.0198, 0.4336, 0.8318], ["O", "2i", 0.0913, 0.5921, 0.6101], ["O", "2i", 0.114, 0.719, 0.9462], ["O", "2i", 0.1488, 0.8831, 0.7127], ["O", "2i", 0.167, 0.7385, 0.3799], ["O", "2i", 0.1931, 0.0471, 0.472], ["O", "2i", 0.2277, 0.9024, 0.1304], ["O", "2i", 0.2877, 0.0483, 0.8994], ["O", "2i", 0.3315, 0.2034, 0.2521], ["O", "2i", 0.3648, 0.3322, 0.0168], ["O", "2i", 0.3852, 0.2002, 0.673], ["O", "2i", 0.4471, 0.3404, 0.4435], ["O", "2i", 0.4963, 0.5047, 0.7955]], "relaxed_in": "r²SCAN", "starting_structure": "a guess, made by putting other elements into another crystal's structure, and relaxing or resizing it with learned potentials"}, "values": {"mean_charges_e": {"Nb": 2.32, "O": -1.25}, "charges_of_unlike_sites_e": {"Nb1": 2.32, "Nb2": 2.6, "Nb3": 1.8, "Nb4": 2.22, "Nb5": 2.68, "Nb6": 2.25, "Nb7": 2.56, "Nb8": 2.28, "O1": -1.25, "O2": -1.25, "O3": -1.23, "O4": -1.22, "O5": -1.31, "O6": -1.31, "O7": -1.23, "O8": -1.24, "O9": -1.26, "O10": -1.24, "O11": -1.22, "O12": -1.22, "O13": -1.27}, "mean_basin_volumes_Å3": {"Nb": 10.6, "O": 12.5}}, "ground_state": {"method": "r²SCAN", "program": "our DFT code", "energy_above_hull_meV_per_atom": 63, "magnetic_order": "antiferromagnetic"}, "run_times": {"this_property": ["Our DFT code, r²SCAN single point with Bader charges (80 atoms, 108 k-points, spin-polarised): 18 min on 32 vCPUs (Intel Xeon)."]}}